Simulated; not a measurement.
{"property": "segregation of a dopant, solute or vacancy to a planar fault", "host": "CdTe", "host_structure": "zinc-blende", "fault": "intrinsic stacking fault on (1 1 1)", "guest": "a vacancy of Te, neutral", "series": ["Guests on sites of Te at the intrinsic stacking fault on (1 1 1) in zinc-blende CdTe"], "definition": "A segregation energy is that of the cell with the guest at a site, less that with it at the reference, 8.1 Å from the fault's middle. A negative one means that the fault binds the guest. The record is for this charge alone, which needn't be the stable one.", "method": "r²SCAN, with plane waves and PAW, in a fixed periodic cell of 120 sites, in which the faults lie 19 Å apart and the guest 16.1 Å from its images. The learned potential PET-MAD, which knows no charge, relaxed 15 starts, with the guest or its neighbours pushed off each site. r²SCAN relaxed every atom, from each ideal site and from a form off it, shaken and without symmetry. The plane waves faded out smoothly about a cutoff of 390 eV, with Gaussian smearing of 0.01 eV, and energies are taken to zero width. The k-mesh was 2×2×1, shifted off Γ. The DFT code's search for lower electronic states ran on each final structure, and included magnetic ones. HSE06 and PBEsol repeated the main sites as single points on r²SCAN's structures, at 300 and 300 eV. The structures were scaled by 0.990 for PBEsol, which brings the pure host to that functional's own volume. There is no spin–orbit coupling, and no vibration or temperature. Neighbours are listed out to 3.46 Å, or to 1.22 times the nearest one's distance if that is more. Each site was also relaxed from two starts with two of its neighbours drawn together, and from two with three.", "known_errors": "No segregation energy has been checked against a measurement. Wider or longer cells moved ten guests' energies by 0.003 eV (3%) on average, and at most by 0.019. A search with about three times the starts, and harder shakes, changed one of 32 cases drawn at random by over 0.01 eV: an interstitial H, by 0.08. None of those guests had a lone pair.", "doubts": ["Some of these results are doubtful; see the notes after them."], "segregation_energy_on_the_site_nearest_the_fault's_middle_eV": {"r2SCAN": -0.009, "HSE06": -0.013, "PBEsol": -0.012}, "agreement": "A method is within 0.01 of zero, so the sign is unsure. They span 0.004, or 35% of their mean size.", "sites": [{"height_ang": -0.48, "segregation_energy_eV": {"r2SCAN": -0.009, "HSE06": -0.013, "PBEsol": -0.012}, "r2SCAN": {"without_the_guest": {"stacking": "hexagonal", "neighbours_ang": "4 Cd at 2.842", "bader_charge_e": -0.63}, "neighbours_ang": "1 Cd at 2.002, 1 Cd at 2.009, 1 Cd at 3.415, 1 Cd at 3.442", "gap_on_a_mesh_that_misses_the_band_edges_eV": 1.96}}, {"height_ang": 3.32, "segregation_energy_eV": {"r2SCAN": -0.009, "HSE06": -0.015, "PBEsol": -0.01}, "r2SCAN": {"without_the_guest": {"stacking": "hexagonal", "neighbours_ang": "4 Cd at 2.841", "bader_charge_e": -0.62}, "neighbours_ang": "2 Cd at 2.002, 1 Cd at 3.430", "gap_on_a_mesh_that_misses_the_band_edges_eV": 1.97}}, {"height_ang": -4.27, "segregation_energy_eV": {"r2SCAN": 0.002}, "r2SCAN": {"without_the_guest": {"stacking": "cubic", "neighbours_ang": "4 Cd at 2.841", "bader_charge_e": -0.62}, "neighbours_ang": "1 Cd at 1.993, 1 Cd at 2.004, 2 Cd at 3.426", "gap_on_a_mesh_that_misses_the_band_edges_eV": 1.91}}, {"height_ang": 7.11, "segregation_energy_eV": {"r2SCAN": 0.004}, "r2SCAN": {"without_the_guest": {"stacking": "cubic", "neighbours_ang": "4 Cd at 2.839", "bader_charge_e": -0.62}, "neighbours_ang": "2 Cd at 2.006, 1 Cd at 3.443", "gap_on_a_mesh_that_misses_the_band_edges_eV": 2.0}}, {"height_ang": -8.06, "role": "the reference", "stands_at_eV": 0.0, "r2SCAN": {"without_the_guest": {"stacking": "cubic", "neighbours_ang": "4 Cd at 2.839", "bader_charge_e": -0.62}, "neighbours_ang": "1 Cd at 1.977, 1 Cd at 2.007, 2 Cd at 3.412", "gap_on_a_mesh_that_misses_the_band_edges_eV": 1.89}}], "relaxation_volume_at_the_reference_from_the_cell's_pressure_r2SCAN_ang3": -23.8, "clean_fault_r2SCAN": {"energy_mJ_per_m2": 9.3, "expansion_along_the_normal_ang": 0.017, "volume_for_each_site_ang3": 35.28}, "perfect_crystal_r2SCAN": {"space_group": "F-43m (216)", "unstrained_cell_to_which_the_indices_refer": {"a_ang": 6.558, "b_ang": 6.558, "c_ang": 6.558, "alpha": 90.0, "beta": 90.0, "gamma": 90.0}, "bulk_modulus_at_fixed_shape_and_sites_GPa": 40, "unstrained_gap_eV": 1.17}, "structures_r2SCAN": {"about": "The atoms are those nearest the guest, in Å from it, with z along the fault's normal.", "cell_ang": [[13.911, -8.031, 0.0], [0.0, 16.063, 0.0], [0.0, 0.0, 18.946]], "at_a_height_of_-0.48_ang": ["Cd 0.315 -1.805 0.806", "Cd 1.727 0.635 0.807", "Cd 0.060 -0.034 -3.415", "Cd -2.800 1.618 1.179", "Te -2.056 -3.767 0.084", "Te 2.235 3.666 0.083", "Te 0.001 -2.642 3.673", "Te 2.290 1.322 3.674", "Te 2.267 -3.946 0.035", "Te 4.553 0.010 0.035", "Te -2.335 1.349 -3.765", "Te -4.673 -0.052 -0.006", "Te -2.290 4.074 -0.006", "Te -2.283 1.319 3.883", "Te 0.020 -2.769 -3.793", "Te 2.409 1.369 -3.793", "Cd 0.125 -0.071 4.798"], "at_the_reference": ["Cd -0.001 1.950 0.327", "Cd 0.000 0.337 -1.979", "Cd -2.800 -1.595 1.120", "Cd 2.801 -1.595 1.120", "Te 0.000 -2.354 -3.565", "Te 0.000 2.564 3.417", "Te 2.220 3.931 0.001", "Te -2.221 3.931 0.000", "Te 2.223 1.331 -3.718", "Te -2.223 1.331 -3.717", "Te -2.308 -1.339 3.836", "Te 2.308 -1.339 3.836", "Te -2.308 -4.066 -0.030", "Te 2.308 -4.066 -0.031", "Te 4.686 0.056 -0.044", "Te -4.686 0.056 -0.044"]}, "notes_on_the_results": {"doubts": ["In these narrow cells the rebonded form of such a vacancy differs by up to 0.06 eV in r²SCAN between directions that are alike in the perfect crystal. By an estimate that shifts a site's energy by up to about 0.025 eV, which can be over 100% of it."]}, "run_times": ["r²SCAN relaxation of the perfect crystal, in the DFT code (2 atoms): 9 s on 8 vCPUs (AMD EPYC).", "r²SCAN relaxation of a fault, with single points of it and of the perfect crystal, in the DFT code (10 atoms): 30 s on 16 vCPUs (AMD EPYC).", "a search of a guest's sites and forms on the learned potential PET-MAD (120 atoms): 48 s on 16 vCPUs (Intel Xeon).", "r²SCAN runs of the wide cell without a guest, in the DFT code, 2 runs (120 atoms): 44 to 125 s each on 16 vCPUs (AMD EPYC, Intel Xeon).", "r²SCAN relaxation and single point of a guest at one site, in the DFT code, 30 runs (119 atoms): 430 to 2,354 s each on 16 vCPUs (AMD EPYC, AMD EPYC 9755, Intel Xeon).", "HSE06 single points on r²SCAN's structures, in the DFT code (119 atoms): 66 s on one H100.", "PBEsol search for the perfect crystal's volume, in the DFT code (2 atoms): 4 s on 8 vCPUs (AMD EPYC).", "PBEsol single points on r²SCAN's structures, in the DFT code, 3 runs (119 atoms): 178 to 194 s each on 16 vCPUs (AMD EPYC 9755)."]}